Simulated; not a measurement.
{"formula": "Bi14O20(SeO4)", "space_group": "P1", "property": "elastic stiffness", "method": {"name": "r²SCAN, from the stresses under small strains with the atoms relaxed, at 0 K", "program": "dft", "known_error": "In our tests of r²SCAN on semiconductors and insulators without moments, the bulk modulus was typically 6% from the measured one (167 crystals), and the shear modulus 4%, mostly too high (57)."}, "notes": ["The values leave out spin–orbit coupling.", "The remaining notes are on the crystal's structure and ground state.", "With spin–orbit coupling a gap in r²SCAN is usually too narrow, so it needn't be nearer the real one than the gap without."], "caution": "Some of these results are doubtful; see the notes after them.", "values": {"bulk_modulus_GPa": null, "shear_modulus_GPa": null, "young_modulus_GPa": null, "poisson_ratio": null, "elastically_stable": null, "elastic_constants_GPa": null, "density_g_per_cm3": 8.52}, "structure": {"cell": {"a": 8.755, "b": 8.754, "c": 10.58, "alpha": 65.84, "beta": 65.64, "gamma": 89.68}, "sites": [["Bi", "1a", 0, 0, 0], ["Bi", "1a", 0.0261, 0.4923, 0.6618], ["Bi", "1a", 0.1148, 0.9327, 0.3511], ["Bi", "1a", 0.195, 0.4067, 0.9978], ["Bi", "1a", 0.2485, 0.8349, 0.6611], ["Bi", "1a", 0.3363, 0.3382, 0.3228], ["Bi", "1a", 0.4034, 0.8052, 0.0038], ["Bi", "1a", 0.5328, 0.7496, 0.3191], ["Bi", "1a", 0.5975, 0.2137, 0.9991], ["Bi", "1a", 0.6787, 0.7162, 0.6656], ["Bi", "1a", 0.7429, 0.1468, 0.3222], ["Bi", "1a", 0.8096, 0.6212, 0.9772], ["Bi", "1a", 0.9036, 0.0599, 0.6654], ["Bi", "1a", 0.9375, 0.5533, 0.3202], ["Se", "1a", 0.4727, 0.3047, 0.6339], ["O", "1a", 0.0068, 0.8783, 0.8196], ["O", "1a", 0.0722, 0.5804, 0.816], ["O", "1a", 0.0883, 0.3988, 0.4189], ["O", "1a", 0.1357, 0.7681, 0.1738], ["O", "1a", 0.1605, 0.0331, 0.5096], ["O", "1a", 0.2257, 0.7324, 0.5079], ["O", "1a", 0.2671, 0.2491, 0.6884], ["O", "1a", 0.2891, 0.2733, 0.1692], ["O", "1a", 0.349, 0.6495, 0.9065], ["O", "1a", 0.4697, 0.6052, 0.154], ["O", "1a", 0.4694, 0.9471, 0.1637], ["O", "1a", 0.4985, 0.4522, 0.6872], ["O", "1a", 0.5518, 0.1386, 0.7086], ["O", "1a", 0.5748, 0.387, 0.4425], ["O", "1a", 0.5854, 0.9028, 0.4181], ["O", "1a", 0.6457, 0.2768, 0.1508], ["O", "1a", 0.7072, 0.8192, 0.8223], ["O", "1a", 0.7678, 0.518, 0.8181], ["O", "1a", 0.7994, 0.7849, 0.1483], ["O", "1a", 0.8477, 0.1564, 0.9055], ["O", "1a", 0.8627, 0.9763, 0.5076], ["O", "1a", 0.9225, 0.6751, 0.5075], ["O", "1a", 0.9592, 0.0896, 0.1767], ["O", "1a", 0.9791, 0.4582, 0.1481]], "relaxed_in": "r²SCAN", "starting_structure": "a guess, made by putting other elements into another crystal's structure, and relaxing or resizing it with learned potentials"}, "ground_state": {"method": "r²SCAN", "program": "dft", "energy_above_hull_meV_per_atom": 0, "magnetic_order": "none"}, "notes_on_the_results": {"notes": ["A strain of about 1% moves atoms by up to 0.89 Å, too far for the stresses to be taken as linear in it, so there are no reliable elastic constants. The crystal is very soft along that motion, or unstable. Atoms of the site O13, counting that element's sites in the structure's order, move furthest, one of them roughly along [110], under the strain ε₆ = −1.5% (x along a and y in the plane of a and b).", "A linear fit to the stresses all the same gives, in GPa, C₁₁ = 80.5, C₁₂ = 24.4, C₁₃ = 39.8, C₂₂ = 79.5, C₂₃ = 38.1, C₃₃ = 90.8, C₄₄ = 22.5, C₅₅ = 20.6, C₆₆ = 14.9, C₁₄ = 0.2, C₁₅ = −1.1, C₁₆ = −3.2, C₂₄ = −0.6, C₂₅ = −0.5, C₂₆ = 2.1, C₃₄ = 1.0, C₃₅ = 0.5, C₃₆ = −1.0, C₄₅ = 3.3, C₄₆ = 0.0, C₅₆ = 4.8 (atoms relaxed under strains of about 1%, x along a and y in the plane of a and b). Hill's mean of those gives a bulk modulus of 50.0 GPa and a shear modulus of 20.5 GPa. These numbers may be far off, and don't count as results.", "The remaining notes are on the crystal's structure and ground state.", "The ground state's band edges weren't searched for again with spin–orbit coupling, so its gap with that may be too wide.", "Without spin–orbit coupling, a wide gap in r²SCAN of an oxide of Bi is typically within about 10% of the measured edge of absorption."]}, "run_times": {"this_property": ["r²SCAN relaxation in a fixed cell for the elastic constants, 12 runs (39 atoms, 36 k-points): from 3.2 min (8 steps) to 6.3 min (16 steps) on 16 vCPUs (AMD EPYC), summing to 51 min."]}}